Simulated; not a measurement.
{"material": "amorphous Sb₁₈Si₁₀Se₇₂", "family": "chalcogenide glasses", "design": {"Ge": 0, "As": 0, "Sb": 18, "Si": 10, "Ga": 0, "chalcogens": {"Se": 100}}, "nominal_atomic_percent": {"Sb": 18, "Si": 10, "Se": 72.0}, "method": "One small cell of this glass. Two learned potentials were used, both NEPs fitted to r²SCAN-D3. The second is the first, fitted further with 1,739 structures of Sb with S, Se or Te. The second quenched this cell from the melt, at the density of its own larger glasses. The first's quench, which is also among the runs, only gave the glass's own record its density. r²SCAN-D3 in the DFT code relaxed the atoms without spin, with the volume held, and HSE06 was run on the result. A gap lies between a cell's highest filled and lowest empty levels at Γ. The gap without tail states leaves about four orbitals per hundred atoms out of each band. The formation energy is from the elements' crystals, with no correction. The quench is many orders of magnitude faster than any real melt's, and the glass has no hydrogen or pores, so a deposited film may be denser or lighter. This composition may crystallise or unmix when it is really melted. The potentials' structures are approximate, which can leave the gaps a little too narrow, and the second's haven't been compared with measurements. No glass with Sb and without Ge was compared with measurements.", "check_against_measurements": "None of these values has been checked against measurements.", "atoms_in_the_cell": {"Sb": 14, "Se": 57, "Si": 8}, "shows_crystalline_order": false, "formation_energy_ev_per_atom": -0.189, "r2scan_gap_ev": null, "r2scan_gap_without_tail_states_ev": 1.603, "hse06_gap_ev": null, "hse06_gap_without_tail_states_ev": 2.127, "relaxation": {"converged": true, "largest_force_left_ev_per_angstrom": 0.03}, "structure_from_the_learned_potential": {"cubic_cell_side_angstrom": 13.491, "positions_angstrom": {"Sb": [[6.016, 8.573, 3.038], [3.703, 6.27, 10.211], [9.679, 12.634, 4.129], [2.195, 2.94, 12.174], [11.348, 11.426, 9.003], [4.884, 11.98, 2.672], [9.863, 1.078, 0.499], [12.991, 5.669, 11.747], [5.871, 3.716, 0.171], [6.654, 11.219, 12.679], [3.11, 9.742, 9.121], [13.41, 0.092, 2.714], [12.262, 6.284, 6.329], [13.066, 9.033, 2.042]], "Se": [[2.461, 7.371, 7.928], [10.524, 5.955, 8.256], [4.676, 3.226, 11.39], [4.009, 13.449, 6.662], [1.824, 5.414, 12.911], [5.488, 6.337, 0.208], [7.669, 8.078, 11.412], [2.393, 2.715, 4.489], [3.857, 4.393, 3.72], [5.8, 3.228, 6.863], [0.228, 0.531, 8.741], [9.173, 11.586, 12.052], [6.304, 1.458, 3.861], [8.628, 0.913, 8.647], [3.702, 1.228, 8.636], [0.616, 11.392, 4.047], [9.007, 4.486, 7.257], [3.889, 8.611, 11.294], [12.707, 3.729, 5.901], [1.358, 7.949, 3.642], [10.952, 8.523, 12.929], [0.542, 5.811, 3.031], [1.047, 9.035, 13.405], [1.499, 3.621, 6.456], [5.859, 12.618, 10.568], [10.046, 9.206, 9.254], [6.734, 12.993, 1.087], [10.441, 6.56, 4.494], [13.471, 7.754, 10.193], [12.797, 11.317, 11.166], [11.544, 3.093, 9.812], [2.96, 13.403, 0.214], [6.521, 10.79, 4.328], [10.481, 10.213, 4.768], [7.289, 5.127, 3.872], [0.105, 4.274, 9.598], [9.255, 5.54, 0.211], [5.534, 9.843, 8.186], [13.103, 10.334, 7.379], [2.841, 2.116, 1.122], [11.856, 3.104, 2.463], [12.322, 6.532, 1.567], [8.218, 3.772, 12.488], [11.121, 12.492, 1.855], [9.628, 2.371, 2.779], [7.272, 0.962, 10.587], [7.582, 13.143, 6.95], [6.037, 6.104, 9.037], [7.743, 8.011, 6.298], [12.08, 2.478, 0.175], [12.464, 1.126, 10.675], [2.216, 13.33, 9.8], [4.37, 9.751, 1.375], [4.033, 7.088, 6.133], [8.178, 8.727, 1.576], [11.616, 0.031, 5.682], [0.783, 12.62, 0.425]], "Si": [[5.939, 1.075, 6.105], [8.54, 5.981, 5.611], [5.768, 7.702, 7.449], [12.31, 11.349, 5.488], [5.797, 3.567, 4.623], [7.61, 7.153, 0.017], [9.514, 9.443, 11.441], [12.862, 9.171, 11.847]]}}, "structure_relaxed_by_dft": {"cubic_cell_side_angstrom": 13.491, "positions_angstrom": {"Sb": [[6.124, 8.805, 3.256], [3.697, 6.797, 10.354], [9.816, 12.864, 4.37], [2.433, 2.625, 12.286], [11.933, 11.528, 8.959], [4.926, 12.171, 2.655], [9.514, 1.245, 0.735], [12.966, 5.303, 11.848], [5.851, 4.018, 0.162], [6.81, 11.05, 12.758], [2.865, 10.008, 8.599], [13.267, 0.595, 2.63], [12.215, 6.121, 6.132], [12.926, 9.182, 2.082]], "Se": [[2.458, 7.216, 7.915], [10.454, 5.936, 8.17], [4.766, 3.488, 11.396], [3.968, 13.406, 6.188], [1.576, 4.82, 13.329], [5.515, 6.658, 0.244], [7.916, 8.123, 11.529], [2.186, 2.589, 4.169], [3.765, 4.292, 3.656], [5.77, 3.075, 6.906], [0.407, 0.036, 8.516], [9.34, 11.546, 12.333], [6.481, 1.496, 3.885], [8.686, 0.598, 8.846], [3.76, 0.969, 8.334], [0.754, 11.326, 3.919], [8.827, 4.445, 7.308], [3.734, 9.332, 10.949], [12.425, 3.514, 5.987], [0.959, 8.494, 4.022], [11.308, 8.42, 12.875], [0.543, 6.066, 3.543], [1.296, 9.21, 0.178], [1.212, 3.122, 6.26], [5.94, 12.221, 10.561], [10.326, 9.315, 9.347], [6.479, 13.138, 0.79], [10.291, 6.379, 4.393], [0.313, 7.377, 10.429], [0.011, 11.08, 10.991], [11.229, 3.09, 9.645], [2.685, 13.021, 0.377], [6.787, 11.136, 4.208], [10.502, 10.406, 4.71], [6.992, 5.241, 3.944], [0.011, 3.693, 9.874], [9.116, 5.555, 0.617], [5.175, 10.025, 7.437], [13.074, 9.962, 7.177], [3.374, 1.709, 1.051], [12.195, 3.089, 2.235], [12.522, 6.522, 1.805], [8.208, 4.046, 12.538], [11.058, 12.804, 1.943], [9.966, 2.711, 2.847], [6.955, 0.821, 10.43], [7.548, 13.014, 7.045], [5.991, 6.488, 9.208], [7.727, 8.025, 6.305], [11.589, 2.156, 13.018], [11.03, 1.116, 10.896], [2.441, 12.998, 9.575], [4.396, 9.864, 1.623], [4.017, 6.752, 6.217], [8.307, 8.817, 1.767], [11.938, 13.478, 5.806], [0.406, 0.142, 0.12]], "Si": [[6.015, 0.931, 6.077], [8.443, 5.931, 5.642], [5.71, 7.812, 7.385], [12.537, 11.267, 5.392], [5.684, 3.527, 4.66], [7.719, 7.311, 0.17], [9.782, 9.462, 11.479], [13.322, 9.035, 11.947]]}}, "notes_on_the_results": {"why_null": "Values of r2scan_gap_ev and hse06_gap_ev that aren't known to be sound are left out."}, "run_times": ["the first learned potential's quench at 0.5 K/ps in LAMMPS, 4 melts to a run, 4 runs (400 atoms): 5,841 to 5,943 s each on 4 vCPUs (AMD EPYC).", "the second learned potential's quench at 0.5 K/ps in LAMMPS, 16 melts to a run: 5,404 s on 16 vCPUs (AMD EPYC).", "the second learned potential's quench of small cells in LAMMPS, 6 cells to a run: 95 s on 8 vCPUs (Intel Xeon).", "r²SCAN-D3 relaxation of the atoms in the DFT code, 6 cells to a run: 582 s on 16 vCPUs (Intel Xeon).", "HSE06 single point, 6 cells to a run: 268 s on 16 vCPUs (Intel Xeon).", "r²SCAN-D3 single point, 6 cells to a run: 45 s on 16 vCPUs (AMD EPYC)."]}